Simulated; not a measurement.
{"material": "I4/m Ta₄N₅(100) on P-4m2 InGaSb₂(001) [zincblende (100)]", "family": "metals on semiconductors and insulators", "design": {"substrate": "InGaSb2", "film": "Ta4N5", "fit": 1}, "method": "One abrupt interface between two stoichiometric slabs in vacuum, at 0 K, with the film strained to the substrate. Indices are on the axes of each space group's standard setting. Each crystal was relaxed beforehand in r²SCAN+rVV10 in VASP. The learned potential PET-MAD ranked its faces and endings, and with D3 chose the arrangement, and but for magnetic metals and some other magnets set the film's thinning and inner displacements and each slab's far face, which DFT holds as they are. r²SCAN+rVV10 in our DFT code (PAW, 480 eV, dipole correction) relaxed up to 6 Å on each side of the interface, and the same atoms of each slab alone, for up to three pairs of endings. The values are those of the pair with the highest work of separation less the cost of its two cuts, which is the potential's less what the bare slabs gain in DFT. Band edges are those of the unstrained bulk crystals in HSE06, plus any spin–orbit shift from r²SCAN in VASP, lined up by the atoms' potentials in each slab's middle, and followed to the interface along any field there.", "check_against_measurements": {"summary": "The barriers were compared with published measurements on 249 pairs, whatever face was measured and with a pair's two barriers related by its measured gap, and were 0.45 eV off for electrons and 0.53 for holes (root mean square), with the largest misses on wide gaps. Their differences between two substrates under one metal beat predicting none, though for electrons only narrowly without the gaps of over 5 eV, but those between two metals on one substrate didn't: they were 0.44 eV off against 0.38, though 70% of those measured at 0.2 eV or more had the right sign. The works were compared with those of 62 pairs, mostly from liquid drops on ceramics or glass and then raised by 28% (the median by which the solid metals' calculated surface energies exceed their liquids' measured surface tensions), and were 0.76 J/m² too high on average, most of all on nitrides, SiC and diamond, and their differences were worse than predicting none (1.04 against 0.54 J/m²). The dipole is unchecked. Where two metals' barriers were calculated to differ by 0.65 eV or more, the measured difference was typically a third of that, so a ranking of metals is the calculation's, and may not hold in real contacts. The 25 electron barriers that were calculated at 0.6 eV or less, with 1.5 eV or more for holes, were 0.5 eV too low on average. About a fifth of the library was added after this comparison: most of its magnets, ordered alloys and semimetals, every crystal of over 24 atoms, and those with Pr, Nd or a noble gas. Eleven electron barriers with those metals, seven of them Cr's, were then 0.77 eV off, or 0.43 without Cr on BN, which was 2.2 eV too low. Three more were stopped unfinished.", "properties": {"electron barrier": {"bar": "missed, with an error in a change of substrate of 0.63 eV, against a bar of 0.40 and 1.31 for predicting no change", "least_change_taken_as_resolved": "0.65 eV"}, "hole barrier": {"bar": "missed, with an error in a change of substrate of 0.80 eV, against a bar of 0.40 and 1.71 for predicting no change", "least_change_taken_as_resolved": "0.8 eV"}}, "failed": {"a barrier's change between two metals on one substrate": "an error of 0.44 eV, against a bar of 0.40 and 0.38 for predicting no change", "work of separation": "an error in a change of 1.04 J/m², against a bar of 0.45 and 0.54 for predicting no change"}}, "warnings": ["Under this face, InGaSb₂'s ordered cell has planes with unlike shares of In and Ga, where a random alloy's are alike. So its bare levels and the values belong to this ordering and ending, and needn't be the alloy's.", "InGaSb₂ is a small ordered cell, which stands for a crystal whose mixed atoms are usually disordered. Its gap and band edges may differ from a random one's by a few tenths of an eV.", "Nothing tests how far the two crystals would react in time, or whether this interface could be grown. Other faces, endings or oxygen contents can give very different values."], "caution": "Some of these results are doubtful; see the notes after them.", "substrate": {"formula": "InGaSb2", "space_group": "P-4m2", "lattice_lengths_A": [4.445, 4.445, 6.388], "face": "(001)", "cells_in_the_ending": 2, "outer_planes_before_relaxing": "In, Sb₂ at 1.7 Å", "on_the_relaxed_bare_face": "each element's outermost atom lies at a depth of 0.0 Å for In, 0.3 Å for Sb and 1.9 Å for Ga", "hse06_gap_eV": 0.11, "r2scan_rvv10_gap_without_spin_orbit_coupling_eV": 0.06, "spin_orbit_coupling_included": true, "bare_ionisation_energy_eV": 4.12, "bare_electron_affinity_eV": 4.0}, "film": {"formula": "Ta4N5", "space_group": "I4/m", "lattice_lengths_A": [6.849, 6.849, 4.263], "face": "(100)", "cells_in_the_ending": 1, "outer_planes_before_relaxing": "TaN, TaN at 0.8 Å, TaN at 1.4 Å, TaN at 2.1 Å", "on_the_relaxed_bare_face": "each element's outermost atom lies at a depth of 0.0 Å for N and 0.3 Å for Ta", "note": "The lattice lengths are the unstrained crystal's, and the bare levels the strained film's.", "bare_work_function_eV": 3.4}, "fit": "4 cells of Ta₄N₅(100) on 6 of InGaSb₂(001), with [001] along [010], in 118.5 Å² and 240 atoms; the film is strained by +4.3% and −2.6% in the plane and +0.0% along its normal", "values": {"electron_barrier_eV": -0.04, "hole_barrier_eV": 0.15, "work_of_separation_J_per_m2": 1.66, "shortest_distance_across_A": 2.85, "interface_dipole_eV": -0.57}, "standard_errors": {"electron_barrier_eV": 0.2, "hole_barrier_eV": 0.2, "interface_dipole_eV": 0.2}, "definitions": {"electron_barrier_eV": "The substrate's conduction edge less the Fermi level.", "hole_barrier_eV": "The Fermi level less the substrate's valence edge.", "work_of_separation_J_per_m2": "The energy to part the interface into two relaxed slabs, with the film still strained.", "shortest_distance_across_A": "The shortest distance between an atom of the substrate and one of the film.", "interface_dipole_eV": "How far joining raises the film's levels against the substrate's, from where a common vacuum level puts them.", "standard_errors": "Rough allowances for tied endings, a field in a slab, charge in r²SCAN's bands or a semimetal's gap on the k-mesh. They aren't statistical, and leave out the method's own error."}, "search": ["the learned potential PET-MAD, with D3's dispersion, relaxed 32 placings of 4 pairs of endings, and has a work of separation of 1.58 J/m² for this one", "InGaSb₂(001) is made neutral by a partly filled outer plane, and ends, before relaxing and in 2 cells of its face, in In, Sb₂ at 1.7 Å", "Ta₄N₅ ends, before relaxing and in one cell of its face, in TaN, TaN at 0.8 Å, TaN at 1.4 Å, TaN at 2.1 Å", "InGaSb₂'s indices are on its ordered cell's axes, and its (001) is the (100) face of its parent zincblende"], "other_endings": ["in the same DFT with InGaSb₂ ending in Ga, Sb₂ at 1.5 Å, which ranks 0.11 J/m² behind: electron barrier −0.03 eV, hole barrier 0.15 eV, dipole −0.83 eV and work of separation 1.51 J/m², with a bare ionisation energy of 4.37 eV for InGaSb₂ and N–Ga nearest across (its joined cell's furthest atom, of Ga, moved 1.72 Å; less sure, for charge in r²SCAN's own bands, a negative barrier, a rearranged joined cell and a rearranged bare slab)", "in the same DFT with InGaSb₂ ending in Ga, Sb₂ at 1.5 Å and Ta₄N₅ ending in N, TaN at 0.7 Å, TaN at 1.4 Å, TaN at 2.0 Å, which ranks 0.66 J/m² behind: electron barrier 0.26 eV, hole barrier −0.15 eV, dipole −0.18 eV and work of separation 0.94 J/m², with a bare ionisation energy of 4.37 eV for InGaSb₂, a bare work function of 4.34 eV for Ta₄N₅ and N–Ga nearest across (its joined cell's furthest atom, of Ga, moved 1.48 Å; less sure, for charge in r²SCAN's own bands, a negative barrier, a rearranged joined cell and a rearranged bare slab)"], "bonding": "shortest distance across 2.85 Å (Ta–Sb, the film's atom first); contacts within 1.17 times their covalent radii and 0.7 Å of both atoms' shortest: Ta–Sb 6.7 per nm² at 2.85–3.52 Å, Ta–In 4.2 per nm² at 2.96–3.60 Å", "structure": {"cell_A": [[0.0, 8.889, 0.0], [-13.334, -4.445, 0.0], [0.0, 0.0, 51.2]], "symbols": "In Sb Sb Ga Ga Sb Sb In In Sb Sb Ga Ga Sb Sb In In Sb Sb Ga Ga Sb Sb In In Sb Sb Ga Ga Sb Sb In In Sb Sb Ga Ga Sb Sb In In Sb Sb Ga Ga Sb Sb In In Sb Sb Ga Ga Sb Sb In In Sb Sb Ga Ga Sb Sb In In Sb Sb Ga Ga Sb Sb In In Sb Sb Ga Ga Sb Sb In In Sb Sb Ga Ga Sb Sb In In Sb Sb Ga Ga Sb Sb In N N Ta N Ta Ta N Ta N N N Ta N Ta Ta N Ta N N N Ta N Ta Ta N Ta N N N Ta N Ta Ta N Ta N N N Ta N Ta Ta N Ta N N N Ta N Ta Ta N Ta N N N Ta N Ta Ta N Ta N N N Ta N Ta Ta N Ta N N N Ta N Ta Ta N Ta N N N Ta N Ta Ta N Ta N N N Ta N Ta Ta N Ta N N N Ta N Ta Ta N Ta N N N Ta N Ta Ta N Ta N N N Ta N Ta Ta N Ta N N N Ta N Ta Ta N Ta N N N Ta N Ta Ta N Ta N", "substrate_atoms": 96, "positions_from_the_learned_potential_A": [[-8.89, 0.01, 6.79], [-8.89, -2.66, 6.94], [-8.89, 2.68, 6.94], [-11.12, -2.22, 8.49], [-11.12, 2.23, 8.49], [-6.64, 4.45, 10.01], [-11.13, 4.45, 10.01], [-8.89, -0.0, 11.71], [-8.89, 4.44, 11.71], [-8.89, -2.22, 13.42], [-8.89, 2.22, 13.42], [-11.11, -2.22, 14.91], [-11.11, 2.22, 14.91], [-6.67, 4.44, 16.39], [-11.11, 4.44, 16.39], [-8.89, -0.0, 18.1], [-8.89, 4.44, 18.1], [-8.89, -2.22, 19.81], [-8.89, 2.22, 19.81], [-11.11, -2.22, 21.29], [-11.11, 2.22, 21.29], [-6.67, 4.44, 22.78], [-11.11, 4.44, 22.78], [-8.89, -0.0, 24.49], [-8.89, 4.44, 24.49], [-8.88, -2.22, 26.16], [-8.75, 2.22, 26.14], [-11.25, -2.21, 27.39], [-11.04, 2.22, 27.4], [-6.35, 4.55, 29.07], [-11.28, 4.46, 28.82], [-8.88, 5.38, 30.13], [-0.0, 0.01, 6.79], [-0.0, 6.23, 6.94], [-0.0, 2.68, 6.94], [-2.23, 6.67, 8.49], [-2.23, 2.23, 8.49], [-11.09, 0.0, 10.01], [-2.24, 4.45, 10.01], [0.0, 0.0, 11.71], [0.0, 4.44, 11.71], [0.0, 6.67, 13.42], [0.0, 2.22, 13.42], [-2.22, 6.67, 14.91], [-2.22, 2.22, 14.91], [-11.11, 0.0, 16.39], [-2.22, 4.44, 16.39], [0.0, 0.0, 18.1], [0.0, 4.44, 18.1], [0.0, 6.67, 19.81], [0.0, 2.22, 19.81], [-2.22, 6.67, 21.29], [-2.22, 2.22, 21.29], [-11.11, 0.0, 22.78], [-2.22, 4.44, 22.78], [0.0, 0.0, 24.49], [0.0, 4.44, 24.49], [-0.16, 6.66, 26.27], [-0.26, 2.22, 26.21], [-2.57, 6.58, 27.98], [-2.39, 2.27, 27.98], [-11.33, -0.01, 28.84], [-2.41, 4.39, 29.66], [-0.26, 7.09, 29.53], [-4.45, 4.46, 6.79], [-4.45, 1.78, 6.94], [-4.45, 7.13, 6.94], [-6.67, 2.23, 8.49], [-6.67, -2.22, 8.49], [-2.2, 0.0, 10.01], [-6.69, 0.01, 10.01], [-4.44, 4.44, 11.71], [-4.44, 0.0, 11.71], [-4.44, 2.22, 13.42], [-4.44, 6.67, 13.42], [-6.67, 2.22, 14.91], [-6.67, 6.67, 14.91], [-2.22, -0.0, 16.39], [-6.67, 0.0, 16.39], [-4.44, 4.44, 18.1], [-4.44, 0.0, 18.1], [-4.44, 2.22, 19.81], [-4.44, 6.67, 19.81], [-6.67, 2.22, 21.29], [-6.67, 6.67, 21.29], [-2.22, -0.0, 22.78], [-6.67, 0.0, 22.78], [-4.44, 4.44, 24.49], [-4.44, 0.0, 24.49], [-4.43, 2.24, 26.22], [-4.43, 6.66, 26.14], [-6.63, 2.32, 27.75], [-6.61, -2.18, 27.62], [-2.62, 0.05, 29.55], [-8.84, -0.56, 30.0], [-6.03, 0.05, 28.93], [-9.06, -0.01, 44.41], [-7.13, -2.24, 43.8], [-7.27, -0.02, 43.67], [-5.24, -0.02, 43.38], [-5.26, 6.65, 42.94], [-3.31, -0.01, 42.79], [-3.22, 6.65, 42.45], [-7.89, -2.24, 41.78], [-7.94, -0.02, 41.79], [-5.88, 6.64, 41.12], [-3.84, -0.02, 40.48], [-3.92, 6.65, 40.32], [-8.62, -2.25, 39.66], [-8.52, -0.03, 39.68], [-6.57, 6.66, 39.12], [-6.5, -0.0, 38.98], [-4.45, -0.05, 38.42], [-4.54, 6.63, 38.28], [-9.21, -0.02, 37.67], [-7.2, -2.23, 37.07], [-7.3, 0.01, 36.93], [-5.22, -0.07, 36.36], [-5.17, 6.57, 36.22], [-3.22, 0.06, 35.64], [-3.15, 6.7, 35.61], [-7.81, -2.34, 35.04], [-7.82, -0.1, 34.88], [-5.82, 6.59, 34.25], [-3.84, -0.1, 33.56], [-3.82, 6.53, 33.5], [-8.52, -2.27, 32.98], [-8.37, 0.08, 32.9], [-6.5, 6.55, 32.42], [-6.48, -0.05, 32.19], [-4.6, -0.12, 31.65], [-4.58, 6.63, 31.49], [-2.39, -0.01, 44.41], [-0.47, 6.65, 43.8], [-0.6, -0.02, 43.67], [-11.91, 4.43, 43.38], [-11.93, 2.2, 42.94], [-9.98, 4.43, 42.79], [-9.89, 2.21, 42.45], [-1.23, 6.65, 41.78], [-1.27, -0.02, 41.79], [-12.55, 2.2, 41.12], [-10.51, 4.42, 40.48], [-10.59, 2.21, 40.32], [-1.95, 6.64, 39.66], [-1.85, -0.03, 39.68], [-13.24, 2.22, 39.12], [-13.17, 4.44, 38.98], [-11.11, 4.39, 38.42], [-11.21, 2.19, 38.28], [-2.54, -0.02, 37.67], [-0.54, 6.66, 37.07], [-0.64, 0.01, 36.93], [-11.9, 4.38, 36.37], [-11.83, 2.13, 36.23], [-9.9, 4.49, 35.68], [-9.8, 2.25, 35.66], [-1.15, 6.53, 34.99], [-1.16, -0.11, 34.87], [-12.5, 2.15, 34.27], [-10.52, 4.36, 33.62], [-10.53, 2.13, 33.57], [-1.86, 6.64, 32.82], [-1.7, 0.02, 32.91], [-13.15, 2.13, 32.38], [-13.14, 4.39, 32.16], [-11.23, 4.29, 31.68], [-11.18, 2.17, 31.53], [-9.06, 4.43, 44.41], [-7.13, 2.2, 43.8], [-7.27, 4.42, 43.67], [-5.24, 4.43, 43.38], [-5.26, 2.2, 42.94], [-3.31, 4.43, 42.79], [-3.22, 2.21, 42.45], [-7.89, 2.2, 41.78], [-7.94, 4.43, 41.79], [-5.88, 2.2, 41.12], [-3.84, 4.42, 40.48], [-3.92, 2.21, 40.32], [-8.62, 2.19, 39.66], [-8.52, 4.42, 39.68], [-6.57, 2.22, 39.12], [-6.5, 4.44, 38.98], [-4.45, 4.39, 38.42], [-4.54, 2.19, 38.28], [-9.21, 4.42, 37.67], [-7.2, 2.22, 37.07], [-7.3, 4.45, 36.93], [-5.23, 4.38, 36.36], [-5.17, 2.13, 36.22], [-3.23, 4.49, 35.64], [-3.16, 2.27, 35.62], [-7.8, 2.11, 35.0], [-7.84, 4.35, 34.92], [-5.8, 2.15, 34.23], [-3.84, 4.35, 33.53], [-3.81, 2.11, 33.49], [-8.54, 2.19, 32.8], [-8.37, 4.31, 32.95], [-6.46, 2.19, 32.39], [-6.49, 4.37, 32.27], [-4.62, 4.45, 31.57], [-4.58, 2.17, 31.55], [-2.39, 4.43, 44.41], [-0.47, 2.2, 43.8], [-0.6, 4.42, 43.67], [-11.91, -0.02, 43.38], [-11.93, -2.24, 42.94], [-9.98, -0.01, 42.79], [-9.89, -2.24, 42.45], [-1.23, 2.2, 41.78], [-1.27, 4.43, 41.79], [-12.55, -2.25, 41.12], [-10.51, -0.02, 40.48], [-10.59, -2.24, 40.32], [-1.95, 2.19, 39.66], [-1.85, 4.42, 39.68], [-13.24, -2.23, 39.12], [-13.17, -0.0, 38.98], [-11.11, -0.05, 38.42], [-11.21, -2.26, 38.28], [-2.54, 4.42, 37.67], [-0.54, 2.22, 37.07], [-0.64, 4.45, 36.93], [-11.89, -0.07, 36.36], [-11.84, -2.31, 36.23], [-9.88, 0.05, 35.66], [-9.81, -2.18, 35.67], [-1.16, 2.11, 35.0], [-1.17, 4.33, 34.85], [-12.5, -2.29, 34.24], [-10.48, -0.1, 33.61], [-10.49, -2.36, 33.55], [-1.86, 2.21, 32.79], [-1.71, 4.44, 32.85], [-13.14, -2.3, 32.41], [-13.14, -0.05, 32.17], [-11.24, 0.04, 31.7], [-11.25, -2.28, 31.64]], "relaxed_positions_A": [[-8.89, 0.01, 6.79], [-8.89, -2.66, 6.94], [-8.89, 2.68, 6.94], [-11.12, -2.22, 8.49], [-11.12, 2.23, 8.49], [-6.64, 4.45, 10.01], [-11.13, 4.45, 10.01], [-8.89, 0.0, 11.71], [-8.89, 4.44, 11.71], [-8.89, -2.22, 13.42], [-8.89, 2.22, 13.42], [-11.11, -2.22, 14.91], [-11.11, 2.22, 14.91], [-6.67, 4.44, 16.39], [-11.11, 4.44, 16.39], [-8.89, 0.0, 18.1], [-8.89, 4.44, 18.1], [-8.89, -2.22, 19.81], [-8.89, 2.22, 19.81], [-11.11, -2.22, 21.29], [-11.11, 2.22, 21.29], [-6.67, 4.44, 22.78], [-11.11, 4.44, 22.78], [-8.89, 0.0, 24.49], [-8.89, 4.44, 24.49], [-8.85, -2.22, 26.19], [-8.74, 2.23, 26.17], [-11.22, -2.24, 27.44], [-11.02, 2.2, 27.5], [-6.33, 4.6, 29.15], [-11.3, 4.44, 28.9], [-8.84, 5.2, 30.25], [-0.0, 0.01, 6.79], [-0.0, 6.23, 6.94], [-0.0, 2.68, 6.94], [-2.23, 6.67, 8.49], [-2.23, 2.23, 8.49], [-11.09, 0.0, 10.01], [-2.24, 4.45, 10.01], [0.0, 0.0, 11.71], [0.0, 4.44, 11.71], [0.0, 6.67, 13.42], [0.0, 2.22, 13.42], [-2.22, 6.67, 14.91], [-2.22, 2.22, 14.91], [-11.11, 0.0, 16.39], [-2.22, 4.44, 16.39], [0.0, 0.0, 18.1], [0.0, 4.44, 18.1], [0.0, 6.67, 19.81], [0.0, 2.22, 19.81], [-2.22, 6.67, 21.29], [-2.22, 2.22, 21.29], [-11.11, 0.0, 22.78], [-2.22, 4.44, 22.78], [0.0, 0.0, 24.49], [0.0, 4.44, 24.49], [-0.12, 6.65, 26.29], [-0.22, 2.22, 26.21], [-2.56, 6.54, 27.94], [-2.36, 2.25, 27.96], [-11.3, -0.04, 28.92], [-2.47, 4.37, 29.64], [-0.34, 7.08, 29.64], [-4.45, 4.46, 6.79], [-4.45, 1.78, 6.94], [-4.45, 7.13, 6.94], [-6.67, 2.23, 8.49], [-6.67, -2.22, 8.49], [-2.2, 0.0, 10.01], [-6.69, 0.01, 10.01], [-4.44, 4.44, 11.71], [-4.44, 0.0, 11.71], [-4.44, 2.22, 13.42], [-4.44, 6.67, 13.42], [-6.67, 2.22, 14.91], [-6.67, 6.67, 14.91], [-2.22, 0.0, 16.39], [-6.67, 0.0, 16.39], [-4.44, 4.44, 18.1], [-4.44, 0.0, 18.1], [-4.44, 2.22, 19.81], [-4.44, 6.67, 19.81], [-6.67, 2.22, 21.29], [-6.67, 6.67, 21.29], [-2.22, 0.0, 22.78], [-6.67, 0.0, 22.78], [-4.44, 4.44, 24.49], [-4.44, 0.0, 24.49], [-4.4, 2.25, 26.2], [-4.42, 6.66, 26.1], [-6.56, 2.43, 27.75], [-6.53, -2.2, 27.64], [-2.77, 0.0, 29.49], [-8.84, -0.69, 30.16], [-6.36, 0.11, 28.86], [-8.99, -0.09, 44.5], [-7.07, -2.31, 43.89], [-7.2, -0.1, 43.76], [-5.18, -0.09, 43.47], [-5.2, 6.57, 43.03], [-3.24, -0.09, 42.88], [-3.16, 6.58, 42.54], [-7.83, -2.32, 41.87], [-7.87, -0.09, 41.88], [-5.82, 6.57, 41.21], [-3.78, -0.09, 40.57], [-3.86, 6.58, 40.42], [-8.55, -2.32, 39.75], [-8.45, -0.1, 39.77], [-6.51, 6.59, 39.21], [-6.44, -0.08, 39.08], [-4.38, -0.12, 38.51], [-4.48, 6.56, 38.37], [-9.14, -0.09, 37.77], [-7.14, -2.3, 37.16], [-7.24, -0.07, 37.02], [-5.18, -0.07, 36.45], [-5.08, 6.61, 36.36], [-3.18, -0.14, 35.81], [-3.08, 6.58, 35.69], [-7.73, -2.29, 35.14], [-7.79, -0.08, 34.98], [-5.77, 6.57, 34.4], [-3.72, -0.09, 33.58], [-3.83, 6.52, 33.59], [-8.46, -2.29, 33.1], [-8.3, 0.1, 33.04], [-6.39, 6.56, 32.52], [-6.45, -0.1, 32.2], [-4.56, -0.26, 31.74], [-4.47, 6.6, 31.48], [-2.32, -0.09, 44.5], [-0.4, 6.58, 43.89], [-0.54, -0.1, 43.76], [-11.84, 4.36, 43.47], [-11.87, 2.13, 43.03], [-9.91, 4.36, 42.88], [-9.83, 2.13, 42.54], [-1.16, 6.57, 41.87], [-1.2, -0.09, 41.88], [-12.48, 2.12, 41.21], [-10.44, 4.35, 40.57], [-10.53, 2.13, 40.42], [-1.88, 6.56, 39.75], [-1.78, -0.1, 39.77], [-13.17, 2.14, 39.21], [-13.11, 4.37, 39.08], [-11.05, 4.32, 38.51], [-11.14, 2.11, 38.37], [-2.48, -0.09, 37.77], [-0.47, 6.59, 37.16], [-0.57, -0.07, 37.02], [-11.87, 4.38, 36.45], [-11.75, 2.17, 36.37], [-9.85, 4.35, 35.85], [-9.74, 2.13, 35.71], [-1.05, 6.59, 35.12], [-1.12, -0.07, 34.99], [-12.45, 2.15, 34.42], [-10.4, 4.39, 33.67], [-10.52, 2.15, 33.66], [-1.8, 6.59, 33.05], [-1.62, 0.06, 33.08], [-13.07, 2.15, 32.49], [-13.12, 4.38, 32.24], [-11.2, 4.17, 31.75], [-11.09, 2.14, 31.53], [-8.99, 4.36, 44.5], [-7.07, 2.13, 43.89], [-7.2, 4.35, 43.76], [-5.18, 4.36, 43.47], [-5.2, 2.13, 43.03], [-3.24, 4.36, 42.88], [-3.16, 2.13, 42.54], [-7.83, 2.13, 41.87], [-7.87, 4.35, 41.88], [-5.82, 2.12, 41.21], [-3.78, 4.35, 40.57], [-3.86, 2.13, 40.42], [-8.55, 2.12, 39.75], [-8.45, 4.34, 39.77], [-6.51, 2.14, 39.21], [-6.44, 4.37, 39.08], [-4.38, 4.32, 38.51], [-4.48, 2.11, 38.37], [-9.14, 4.35, 37.77], [-7.14, 2.14, 37.16], [-7.24, 4.38, 37.02], [-5.18, 4.36, 36.45], [-5.12, 2.15, 36.33], [-3.17, 4.38, 35.82], [-3.11, 2.12, 35.64], [-7.73, 2.14, 35.0], [-7.82, 4.37, 35.01], [-5.71, 2.15, 34.35], [-3.75, 4.36, 33.57], [-3.73, 2.22, 33.52], [-8.53, 2.15, 32.85], [-8.31, 4.19, 33.05], [-6.43, 2.15, 32.53], [-6.45, 4.33, 32.32], [-4.59, 4.56, 31.59], [-4.57, 2.07, 31.67], [-2.32, 4.36, 44.5], [-0.4, 2.13, 43.89], [-0.54, 4.35, 43.76], [-11.84, -0.09, 43.47], [-11.87, -2.32, 43.03], [-9.91, -0.09, 42.88], [-9.83, -2.31, 42.54], [-1.16, 2.13, 41.87], [-1.2, 4.35, 41.88], [-12.48, -2.32, 41.21], [-10.44, -0.09, 40.57], [-10.53, -2.31, 40.42], [-1.88, 2.12, 39.75], [-1.78, 4.34, 39.77], [-13.17, -2.3, 39.21], [-13.11, -0.08, 39.08], [-11.05, -0.12, 38.51], [-11.14, -2.33, 38.37], [-2.48, 4.35, 37.77], [-0.47, 2.14, 37.16], [-0.57, 4.38, 37.02], [-11.85, -0.08, 36.46], [-11.77, -2.29, 36.38], [-9.83, -0.1, 35.83], [-9.76, -2.31, 35.71], [-1.11, 2.17, 34.97], [-1.12, 4.38, 34.97], [-12.38, -2.3, 34.37], [-10.38, -0.11, 33.65], [-10.41, -2.33, 33.57], [-1.83, 2.14, 32.74], [-1.64, 4.23, 33.05], [-13.1, -2.3, 32.54], [-13.12, -0.07, 32.24], [-11.23, 0.13, 31.76], [-11.21, -2.3, 31.76]], "largest_force_eV_per_A": 0.112}, "notes_on_the_results": {"known_limit": "Against measurements of liquid metals on crystals with a gap, this method's works of separation did worse than predicting no change. They are those of ideal, clean faces, and can be many times the measured ones, above all on diamond, SiC and nitrides. ", "warnings": ["InGaSb₂'s bare levels, and so the dipole, are those of its partly filled plane, and may be far from a real surface's. So may the line-up, where the crystals hardly bond.", "r²SCAN inverts InGaSb₂'s bands, at least with spin–orbit coupling, so its shifts are those of its p and s levels at Γ, which were told apart once beforehand. Its edges are less sure for that.", "The Fermi level has reached r²SCAN's own conduction band, whose carriers hold it back, so the barriers are less sure. The edges are read just behind the relaxed atoms.", "A negative barrier's size isn't reliable, since the edges were corrected after the charge had settled, and the k-mesh misses the band's extremum. It means that there is little or no barrier, and that the other is about the gap.", "The joined cell has rearranged, moving an atom of In in InGaSb₂ by 2.9 Å, and another search could end elsewhere.", "The crystals have begun to react or mix, and the values include that. These atoms have lost at least half of their shortest bonds to their own crystal, and are bonded to the other: 1 In of InGaSb₂ (from Sb to Ta).", "Alone, the slab of InGaSb₂ has rearranged, moving an atom of In by 1.3 Å. Its bare levels are that slab's, and the work is measured against it."]}, "run_times": ["structure search with the learned potential PET-MAD and D3 (240 atoms): 520 s on 16 vCPUs (AMD EPYC).", "r²SCAN+rVV10 potentials and edges of a bulk crystal in our DFT code (4 atoms): 4 s on 16 vCPUs (AMD EPYC).", "HSE06 band edges of a bulk crystal in our DFT code (4 atoms): 6 s on 16 vCPUs (AMD EPYC).", "r²SCAN+rVV10 relaxation of a slab in our DFT code, 10 runs (96 to 240 atoms): 127 to 3,686 s each on 16 vCPUs (AMD EPYC, Intel Xeon).", "r²SCAN+rVV10 single point of a slab in our DFT code, 3 runs (240 atoms): 612 to 661 s each on 60 vCPUs (AMD EPYC, Intel Xeon).", "r²SCAN+rVV10 single point of a slab in our DFT code, 4 runs (96 to 144 atoms): 168 to 251 s each on 16 vCPUs (AMD EPYC)."]}